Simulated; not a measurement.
{"reaction": "Ni(acac)2 + SiH2Cl2 → NiH(acac) + SiHCl2OC(CH3)(CHC(CH3)(O))", "what": "Exchange of ligands in the gas: acac on Ni changes places with H on the Si of SiH2Cl2.", "abbreviations": {"acac": "acetylacetonate, C5H7O2"}, "about": "One reaction of two uncharged molecules in the gas. The first is a precursor for atomic layer or chemical vapour deposition, a fragment of one or the product of its earlier exchanges, and the other a co-reactant, etchant, by-product or radical that it may meet. Such reactions run where doses overlap, and are only analogues of those on a surface. The reaction was listed by rule, so the same pair may react faster in another way, and its molecules may never have been made. Each is taken as a monomer, though some, such as BH3 and many of Al's, dimerise. Formulas show which atoms are joined, and no multiple bonds.", "method": {"program": "PySCF 2.15.1, in Gaussian basis sets with density fitting. Elements beyond Kr have scalar-relativistic core potentials, and lighter ones no relativity.", "search": "The learned potential OrbMol-v2 searched each molecule's shapes, conformers and spins. It sought the path from random guesses with the bonds half made, and by drawing the free molecules together, and followed each saddle down on both sides. Isomers of one complex are taken to interconvert freely.", "structures": "The lowest few forms of each molecule and the lowest path's saddles were relaxed in ωB97X-D3(BJ), in def2-TZVP with def2-SVP on C and H. So were that path's intermediates, and the reactants' complex and the deepest one where the potential binds them by over 34 kJ/mol, in one whole spin. That functional also gave the harmonic vibrations (by finite differences), the dipoles, the Mayer bond orders and the Hirshfeld charges, whose free atoms are spherical, spin-restricted Hartree–Fock ones. A structure that is marked as repeated is ωB97X-V's instead, as are its vibrations.", "energies": "Single points on those structures in def2-TZVPD, with no counterpoise correction. ωB97M-V is the main method, and each molecule has the spin that is lowest in it. Open shells are unrestricted, and so is a singlet saddle, pair's complex or molecule with a partly filled d shell, where ωB97X-D3(BJ) finds that lower. Those states were tested for stability only in that functional, from which the others start. The d⁰ molecules of Cr, Ru and Os were tested too, unless a doubt says otherwise, but are taken as open shells only where all four functionals prefer that by 8 kJ/mol or more, since exact exchange favours it. Other singlet molecules are restricted and untested. r²SCAN has no exact exchange, and usually puts barriers too low. Spin–orbit coupling is left out, but for the levels of free O, OH and halogen atoms, which are from separate first-order PBE0 runs in our DFT code.", "thermal_terms": "Ideal gases at 1 bar, of rigid rotors with unscaled harmonic vibrations, each in one conformer. The entropy of modes under about 100 cm⁻¹ is damped by Grimme's formula. All the methods share these terms.", "rates": "Transition-state theory from the free reactants over each saddle, with Eckart's tunnelling. That is in series with their meeting, as hard spheres 5 Å across, and with the products' parting, by detailed balance with such a meeting (or for a single product, with its falling apart at kT/h). They're forward rates, in the limit of high pressure, with any complex in a steady state. An error of 10 kJ/mol changes one eightfold at 300 °C. The shared entropies' error can be tenfold too, and isn't in the spread."}, "known_errors": ["Against measurements on small molecules, ωB97M-V missed three of our five marks. Its reaction enthalpies are off by 7 kJ/mol on average (8%) in 27 cases with no transition metal, which passed, and by 20 (24%) in 14 with one, which missed. Its 16 rates of abstraction are off threefold on average, which passed. Its 12 other rates are off twentyfold, and their changes between like cases by 106%, which missed. The worst are its only two of transition metals: Ti(NMe2)4 with NH3 is ten million times too slow, for no known reason, and Fe(CO)4 with H2, which changes spin, 20,000 times too fast. Its 20 activation energies are off by 7 kJ/mol (42%), which missed. In that order CCSD(T), which lacks that Ti case, is off by 6%, 16%, elevenfold, eightfold and 21%. Four more cases have no calculated rate. Nearly all the rates are of silanes and germanes, and none is of Mo, W, Ru, Rh or Ir, nor of an exchange between centres, a silylation, an addition to an oxo or a transfer of O.", "In 47 random cases with a rate, most of them small, a separate search from other random starts gave one over ten times higher in 1 (2%), by 300,000 times, and over ten times lower in 2.", "DFT refines only the potential's lowest saddle for a stage, unless that fails. "], "molecules": {"Ni(acac)2": {"spin": "triplet", "other_spins_over_it_kJ_mol": {"singlet": {"ωB97M-V": 2.5, "PW6B95-D3(BJ)": -3.7, "PBE0-D3(BJ)": 3.9, "r²SCAN-D4": -16.6}}, "reacting_bonds": ["Ni–O 1.93 Å, order 0.53; summed over that group's 2 donor atoms, 1.03"], "charges_e": ["Ni +0.42"], "dipole_D": 0.79, "symmetry_number": 2}, "SiH2Cl2": {"spin": "singlet", "reacting_bonds": ["Si–H 1.47 Å, order 0.94"], "charges_e": ["Si +0.35"], "dipole_D": 1.23, "symmetry_number": 2}, "NiH(acac)": {"spin": "triplet", "other_spins_over_it_kJ_mol": {"singlet, as one determinant that mixes spins (⟨S²⟩ is 0.60 in ωB97M-V), so the pure spin's gap can be twice this": {"ωB97M-V": 28.2, "PW6B95-D3(BJ)": 25.4, "PBE0-D3(BJ)": 30.5, "r²SCAN-D4": 25.6}}, "reacting_bonds": ["Ni–H 1.53 Å, order 0.98"], "charges_e": ["Ni +0.32"], "dipole_D": 3.61, "symmetry_number": 1}, "SiHCl2OC(CH3)(CHC(CH3)(O))": {"spin": "singlet", "reacting_bonds": ["Si–O 1.72 Å, order 0.91; summed over that group's 2 donor atoms, 1.53"], "charges_e": ["Si +0.37"], "dipole_D": 7.46, "symmetry_number": 1}}, "reaction_enthalpy_at_298_K_kJ_mol": {"ωB97M-V": 92.0, "PW6B95-D3(BJ)": 95.3, "PBE0-D3(BJ)": 97.8, "r²SCAN-D4": 100.1, "range": "8.1 kJ/mol, 8% of their mean size", "signs": "agree"}, "of_which_zero_point_kJ_mol": -2.7, "reaction_entropy_at_298_K_J_mol_K": 8.0, "ωB97M-V_reaction_free_energy_at_1_bar_kJ_mol": {"100 °C": 88.5, "200 °C": 86.9, "300 °C": 85.1, "400 °C": 83.1}, "paths": [{"whole_spin": "triplet", "tries": 224, "path": "The lowest that one search found. A lower one may exist.", "another_search": "Those tries were in two searches, of which the other gave a path that DFT didn't confirm whole.", "stages": [{"saddle_between": "the reactants' complex and an intermediate with both the old and the new bonds, by descents on the potential, whose saddle is like this one", "imaginary_mode_cm-1": "61i", "enthalpy_over_the_free_reactants_at_298_K_kJ_mol": {"ωB97M-V": 30.9, "PW6B95-D3(BJ)": 32.5, "PBE0-D3(BJ)": 36.0, "r²SCAN-D4": 33.5, "range": "5.1 kJ/mol, 15% of their mean size", "signs": "agree"}, "of_which_zero_point_kJ_mol": 6.2, "entropy_at_298_K_J_mol_K": -205.5, "parting": ["Ni–O 2.02 Å, order 0.40; summed over that group's 2 donor atoms, 0.67", "Si–H 1.58 Å, order 0.64"], "forming": ["Ni–H 1.75 Å, order 0.34", "Si–O 1.83 Å, order 0.63"], "other_bonds_between_the_two": ["Ni–Si 2.76 Å, order 0.22"], "charge_on_the_first_reactants_atoms_e": 0.23, "spin_on_them": 1.94, "structure_Å": "Ni 0.00 0.00 0.00; C -1.47 -2.75 2.83; H -0.76 -2.55 3.65; H -1.12 -3.66 2.32; H -2.47 -2.93 3.26; C -1.45 -1.59 1.86; O -0.31 -1.33 1.36; C -2.64 -0.90 1.60; H -3.55 -1.23 2.10; C -2.75 0.23 0.77; C -4.08 0.94 0.63; H -4.35 0.98 -0.44; H -4.88 0.44 1.19; H -3.97 1.97 0.98; O -1.79 0.75 0.10; C -0.06 3.32 -2.48; H -0.62 3.73 -1.63; H -0.61 3.54 -3.41; H 0.93 3.79 -2.50; C 0.09 1.85 -2.26; O 0.76 1.51 -1.14; C -0.44 0.90 -3.08; H -0.91 1.23 -4.00; C -0.46 -0.53 -2.81; C -0.81 -1.44 -3.96; H -0.05 -1.33 -4.76; H -1.78 -1.14 -4.40; H -0.85 -2.48 -3.63; O -0.23 -1.05 -1.71; Cl 3.22 2.44 -2.07; Si 2.42 0.73 -1.09; H 2.38 -0.26 -2.18; H 1.74 -0.05 0.10; Cl 4.18 0.43 0.03"}, {"no_barrier": "On the potential the free products can fall together into an intermediate with both the old and the new bonds with no barrier. ωB97X-D3(BJ) single points at 23 places on that approach, from -14 to -105 kJ/mol over those molecules in their lowest spins, show none over 4 kJ/mol, though one between two of them wouldn't show, and that functional and basis tend to bind more than ωB97M-V does."}], "lowest_complexes_found": [{"what": "an intermediate with both the old and the new bonds", "enthalpy_over_the_free_reactants_at_298_K_kJ_mol": {"ωB97M-V": -6.0, "PW6B95-D3(BJ)": -14.3, "PBE0-D3(BJ)": -5.9, "r²SCAN-D4": -12.1, "range": "8.4 kJ/mol, 88% of their mean size", "signs": "agree"}, "entropy_at_298_K_J_mol_K": -197.2, "parting": ["Ni–O 2.19 Å, order 0.14", "Si–H 1.67 Å, order 0.55"], "forming": ["Ni–H 1.66 Å, order 0.45", "Si–O 1.81 Å, order 0.75; summed over that group's 2 donor atoms, 1.37"], "other_bonds_between_the_two": ["Ni–Cl 2.34 Å, order 0.53", "Ni–Si 2.60 Å, order 0.27"], "charge_on_the_first_reactants_atoms_e": 0.27, "spin_on_them": 1.83}]}], "rates": {"caution": "Some of these results are doubtful; see the notes after them.", "°C": [100, 200, 300, 400], "log10_rate_constant_cm3_per_molecule_and_s": {"ωB97M-V": [-22.1, -20.5, -19.7, -19.2], "PW6B95-D3(BJ)": [-22.6, -20.6, -19.9, -19.3], "PBE0-D3(BJ)": [-22.9, -21.0, -20.2, -19.6], "r²SCAN-D4": [-23.2, -20.8, -19.9, -19.4], "range": [1.1, 0.5, 0.5, 0.4]}, "ωB97M-V_log10_chance_per_collision": [-12.6, -10.9, -10.2, -9.7], "ωB97M-V_limited_at_300_°C_by": "a saddle", "ωB97M-V_tunnelling_factor_at_the_highest_saddle": [1.0, 1.0, 1.0, 1.0], "notes_on_the_results": {"caution": ["The other search's path has no rate, and may lie lower, so the real rate may be far higher than the one given."]}}, "doubts": ["Some of these results are doubtful; see the notes after them."], "notes_on_the_results": {"doubts": ["Ni(acac)2 is lower as a singlet in PW6B95-D3(BJ) (4 kJ/mol) and r²SCAN-D4 (17 kJ/mol), but every method's values are for the triplet.", "Only one of the two searches found the lowest saddle, and it found no other near it. So this pair's saddles are easily missed, and a far lower one may exist.", "The other search's path has no rate, and may lie lower, so the real rate may be far higher than the one given."]}, "run_times": ["search over shapes, conformers and spins, with the learned potential OrbMol-v2 (29 atoms): 203 s on 16 vCPUs (AMD EPYC).", "ωB97X-D3(BJ) relaxations and vibrations, and single points in four functionals, in PySCF (29 atoms): 9,470 s on 16 vCPUs (AMD EPYC).", "search over shapes, conformers and spins, with the learned potential OrbMol-v2, 3 runs (5 to 18 atoms): 13 to 120 s each on 4 vCPUs (AMD EPYC, Intel Xeon).", "ωB97X-D3(BJ) relaxations and vibrations, and single points in four functionals, in PySCF (5 atoms): 66 s on 4 vCPUs (AMD EPYC).", "ωB97X-D3(BJ) relaxations and vibrations, and single points in four functionals, in PySCF, 2 runs (16 to 18 atoms): 1,110 to 4,792 s each on 8 vCPUs (AMD EPYC, Intel Xeon).", "search for a reaction's path, with the learned potential OrbMol-v2, 2 runs (34 atoms): 2,500 to 3,742 s each on 16 vCPUs (AMD EPYC).", "ωB97X-D3(BJ) saddle search and vibrations, and single points in four functionals, in PySCF, 2 runs (34 atoms): 19,875 to 20,531 s each on 32 vCPUs (AMD EPYC).", "a saddle search in PySCF, with no result as it passed its time limit: 60,004 s on 32 vCPUs (Intel Xeon).", "a saddle search in PySCF, with no result as it passed its time limit: 60,004 s on 60 vCPUs (Intel Xeon).", "ωB97X-D3(BJ) relaxation of a complex, its vibrations, and single points in four functionals, in PySCF, 4 runs (34 atoms): 13,304 to 23,504 s each on 32 vCPUs (AMD EPYC, Intel Xeon).", "ωB97X-V relaxation of a complex, its vibrations, and single points in four functionals, in PySCF, 2 runs (34 atoms): 22,719 to 28,197 s each on 32 vCPUs (AMD EPYC, Intel Xeon).", "ωB97X-D3(BJ) single points along a path, in PySCF (34 atoms): 11,144 s on 32 vCPUs (Intel Xeon)."]}